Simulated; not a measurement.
{"material": "amorphous Ge₂₃Ga₁₄S₆₃", "family": "chalcogenide glasses", "design": {"Ge": 23, "As": 0, "Sb": 0, "Si": 0, "Ga": 14, "chalcogens": {"S": 100}}, "nominal_atomic_percent": {"Ge": 23, "Ga": 14, "S": 63.0}, "method": "One small cell of this glass, which a learned potential quenched from the melt. r²SCAN-D3 in the DFT code relaxed the atoms without spin, in a cell whose volume the potential had set, and HSE06 was run on the result. A gap lies between a cell's highest filled and lowest empty levels at Γ. The gap without tail states leaves about four orbitals per hundred atoms out of each band. The formation energy is from the elements' crystals, with no correction. The quench is many orders of magnitude faster than any real melt's, and the glass has no hydrogen or pores, so a deposited film may be denser or lighter. This composition may crystallise or unmix when it is really melted. In tests r²SCAN-D3 lowered the potential's resting cells by 20 to 75 meV/atom, so the potential's structures are approximate.", "check_against_measurements": "None of these values has been checked against measurements.", "atoms_in_the_cell": {"Ga": 10, "Ge": 18, "S": 49}, "shows_crystalline_order": false, "formation_energy_ev_per_atom": -0.396, "r2scan_gap_ev": 1.434, "r2scan_gap_without_tail_states_ev": 2.125, "hse06_gap_ev": 2.146, "hse06_gap_without_tail_states_ev": 2.846, "relaxation": {"converged": true, "steps": 27, "energy_change_ev": -5.207, "largest_force_left_ev_per_angstrom": 0.054}, "structure_from_the_learned_potential": {"cubic_cell_side_angstrom": 12.592, "positions_angstrom": {"Ga": [[5.944, 4.122, 7.631], [10.355, 2.633, 4.208], [7.498, 4.045, 10.622], [2.998, 0.742, 5.201], [5.947, 11.514, 5.593], [10.614, 9.06, 7.319], [3.71, 7.469, 7.829], [0.009, 11.678, 11.428], [5.968, 9.976, 0.03], [11.851, 5.485, 2.522]], "Ge": [[5.04, 10.412, 9.117], [4.655, 3.514, 3.75], [11.487, 9.242, 1.336], [0.788, 2.383, 10.86], [0.23, 6.415, 8.499], [4.157, 3.354, 10.566], [9.584, 5.014, 1.579], [1.918, 12.412, 8.482], [6.072, 6.38, 5.145], [9.125, 0.063, 6.499], [9.745, 11.291, 9.195], [6.078, 2.373, 0.717], [0.708, 3.174, 3.944], [10.901, 5.001, 10.325], [11.645, 9.343, 4.477], [4.561, 12.061, 2.405], [8.146, 8.22, 1.114], [2.009, 6.585, 5.3]], "S": [[9.821, 8.304, 5.397], [10.392, 12.185, 11.1], [2.144, 2.899, 5.598], [1.277, 0.786, 12.282], [0.64, 10.03, 0.317], [8.79, 3.235, 2.763], [2.759, 0.647, 2.912], [4.53, 1.586, 11.9], [8.525, 6.757, 2.74], [1.755, 11.819, 6.35], [2.157, 4.127, 11.206], [6.477, 4.034, 5.321], [6.333, 7.706, 12.551], [10.052, 8.326, 12.489], [12.089, 1.371, 3.518], [4.045, 12.44, 9.179], [6.64, 10.804, 10.622], [11.288, 3.093, 11.418], [3.197, 8.43, 5.879], [0.871, 1.812, 8.696], [8.931, 5.82, 10.904], [5.084, 0.93, 6.023], [3.692, 8.735, 9.692], [3.978, 5.78, 4.124], [3.992, 10.915, 0.592], [8.114, 11.732, 4.793], [7.625, 10.301, 1.622], [5.785, 6.444, 7.594], [2.22, 5.611, 7.852], [8.053, 12.554, 8.462], [5.973, 9.855, 7.194], [11.01, 11.488, 7.206], [11.225, 4.891, 8.091], [5.604, 4.277, 1.724], [0.164, 8.385, 7.535], [9.674, 2.187, 6.297], [7.821, 3.358, 8.534], [0.884, 10.802, 9.542], [12.455, 7.719, 2.761], [4.197, 2.919, 8.383], [11.652, 4.615, 4.729], [1.19, 4.285, 2.089], [5.487, 5.053, 11.005], [7.978, 2.449, 12.173], [6.422, 0.749, 2.229], [4.762, 10.492, 3.939], [12.455, 6.579, 10.698], [10.614, 10.616, 2.816], [9.386, 9.105, 9.194]]}}, "structure_relaxed_by_dft": {"cubic_cell_side_angstrom": 12.592, "positions_angstrom": {"Ga": [[6.054, 4.074, 8.06], [10.542, 2.826, 4.067], [7.453, 3.879, 11.054], [3.072, 0.433, 5.052], [5.924, 11.378, 5.349], [10.623, 9.254, 7.17], [3.738, 7.311, 8.355], [12.482, 11.678, 11.247], [6.07, 9.973, 12.438], [12.224, 5.595, 2.389]], "Ge": [[4.704, 10.329, 9.366], [4.601, 3.939, 4.223], [11.66, 9.478, 1.275], [0.821, 2.364, 10.626], [0.12, 6.632, 8.399], [4.16, 3.26, 10.735], [9.965, 5.219, 1.475], [1.651, 12.238, 8.327], [6.43, 6.334, 5.611], [9.047, 0.124, 6.377], [9.616, 11.377, 9.115], [5.814, 2.063, 0.919], [0.968, 3.302, 3.615], [11.11, 5.172, 10.483], [10.277, 8.368, 3.675], [4.451, 11.617, 2.321], [8.422, 8.591, 0.637], [2.272, 6.977, 5.504]], "S": [[9.499, 7.996, 5.634], [10.279, 12.228, 11.011], [2.674, 2.967, 5.101], [1.084, 0.795, 12.096], [0.764, 10.361, 0.4], [8.951, 3.671, 2.668], [2.62, 0.113, 2.874], [4.289, 1.449, 12.044], [8.77, 7.104, 2.453], [1.452, 11.937, 6.138], [2.126, 4.129, 10.993], [6.38, 3.842, 5.624], [6.742, 7.771, 12.16], [10.454, 8.519, 12.308], [12.277, 1.566, 3.278], [3.72, 12.292, 9.159], [6.49, 10.946, 10.427], [11.413, 3.173, 11.299], [3.409, 8.976, 6.73], [0.77, 1.722, 8.496], [9.225, 5.529, 11.848], [5.082, 0.729, 5.923], [3.683, 8.524, 10.219], [4.289, 6.19, 4.421], [3.998, 10.501, 0.494], [8.129, 11.421, 4.878], [7.798, 10.57, 1.226], [5.797, 6.391, 7.94], [2.147, 5.738, 7.694], [7.953, 0.066, 8.307], [5.37, 9.635, 7.144], [10.927, 11.603, 7.176], [10.945, 5.276, 8.243], [5.104, 3.981, 2.061], [0.144, 8.376, 7.087], [9.601, 2.237, 6.027], [8.077, 3.717, 8.929], [0.583, 10.632, 9.385], [12.39, 7.839, 2.911], [4.337, 2.793, 8.574], [12.008, 4.703, 4.586], [1.568, 4.569, 1.91], [5.456, 4.923, 11.38], [7.763, 2.197, 12.473], [6.221, 0.43, 2.332], [4.99, 10.061, 3.813], [0.053, 6.82, 10.625], [10.53, 10.441, 2.954], [9.344, 9.172, 8.998]]}}, "run_times": ["a learned potential's quench at 0.5 K/ps in LAMMPS, 4 melts to a run, 4 runs (400 atoms): 6,430 to 8,689 s each on 4 vCPUs (AMD EPYC).", "a learned potential's quench of 6 small cells in LAMMPS (83 atoms): 437 s on 4 vCPUs (AMD EPYC).", "r²SCAN-D3 relaxation, 6 runs (77 to 83 atoms): 106 to 295 s each on 16 vCPUs (Intel Xeon).", "r²SCAN-D3 single point, 6 runs (77 to 83 atoms): 9 to 19 s each on 16 vCPUs (Intel Xeon).", "HSE06 single point, 6 runs (77 to 83 atoms): 16 to 39 s each on 16 vCPUs (Intel Xeon)."]}